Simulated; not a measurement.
{"material": "Fm-3m Na₂O(111) on C2/m Lu₂Si₂O₇(110)", "family": "junctions of semiconductors and insulators", "design": {"substrate": "Lu2Si2O7", "film": "Na2O", "fit": 1}, "method": "One abrupt interface between two stoichiometric slabs in vacuum, at 0 K, with the film strained to the substrate. Indices are on the axes of each space group's standard setting. Each crystal was relaxed beforehand in r²SCAN+rVV10 in VASP. The learned potential PET-MAD ranked its faces and endings, and with D3 chose the arrangement, and but for magnetic metals and some other magnets set the film's thinning and inner displacements and each slab's far face, which DFT holds as they are. r²SCAN+rVV10 in our DFT code (PAW, 480 eV, dipole correction) relaxed up to 6 Å on each side of the interface, and the same atoms of each slab alone, for up to three pairs of endings. The values are those of the pair with the highest work of separation less the cost of its two cuts, which is the potential's less what the bare slabs gain in DFT. Band edges are those of the unstrained bulk crystals in HSE06, plus any spin–orbit shift from r²SCAN in VASP, lined up by the atoms' potentials in each slab's middle, and followed to the interface along any field there.", "check_against_measurements": {"summary": "The valence offsets were compared with published measurements on 103 pairs, whatever face was measured, and the conduction offsets on 40, many of them derived from measured gaps. They were 0.91 and 0.93 eV off (root mean square). Half of the valence offsets were within 0.38 eV, but 19 missed by over 1 eV, and the worst by 3.9 eV. Sorted afterwards, those with a face that is said to be made neutral by a partly filled plane, or with a warning of a field, did no better than predicting no change, and those with a gap of over 6 eV were about 1.2 eV off. The work and the dipole are unchecked. About a fifth of the library was added after this comparison: most of its magnets, ordered alloys and semimetals, every crystal of over 24 atoms, and those with Pr, Nd or a noble gas.", "properties": {"valence offset": {"bar": "missed, with a mean error in a change of 0.92 eV, against a bar of 0.35 and 1.76 for predicting no change", "least_change_taken_as_resolved": "0.95 eV"}, "conduction offset": {"bar": "missed, with a mean error in a change of 0.70 eV, against a bar of 0.35 and 1.42 for predicting no change", "least_change_taken_as_resolved": "0.95 eV"}}}, "known_limit": "Where our DFT code holds a lanthanide's 4f shell in the core, it uses pslibrary's PAW files with an added f projector. That projector was set by agreement with VASP, so a repeat in VASP isn't wholly independent. Our DFT code often warns that a k-mesh, which is shifted off Γ, lacks the crystal's symmetry. For 107 bulk crystals with that warning, the HSE06 gaps were within 0.1 eV of VASP's. Its effect on the slabs is untested.", "warnings": ["The 4f electrons of Lu are held in the core, as for a trivalent atom, by pslibrary's PAW files with an added f projector that was set by agreement with VASP.", "Nothing tests how far the two crystals would react in time, or whether this interface could be grown. Other faces, endings or oxygen contents can give very different values."], "caution": "Some of these results are doubtful; see the notes after them.", "substrate": {"formula": "Lu2Si2O7", "space_group": "C2/m", "lattice_lengths_A": [6.701, 8.735, 4.699], "face": "(110)", "cells_in_the_ending": 1, "outer_planes_before_relaxing": "O₂, Lu at 0.4 Å, Si at 0.9 Å, O at 1.6 Å", "on_the_relaxed_bare_face": "each element's outermost atom lies at a depth of 0.0 Å for O, 0.6 Å for Lu and 0.9 Å for Si", "hse06_gap_eV": 6.72, "r2scan_rvv10_gap_without_spin_orbit_coupling_eV": 5.47, "spin_orbit_coupling_included": true, "bare_ionisation_energy_eV": 8.27, "bare_electron_affinity_eV": 1.54}, "film": {"formula": "Na2O", "space_group": "Fm-3m", "lattice_lengths_A": [5.461, 5.461, 5.461], "face": "(111)", "cells_in_the_ending": 1, "outer_planes_before_relaxing": "Na, O at 0.8 Å, Na at 1.6 Å", "on_the_relaxed_bare_face": "each element's outermost atom lies at a depth of 0.0 Å for Na and 0.8 Å for O", "note": "The lattice lengths are the unstrained crystal's, and the bare levels the strained film's.", "hse06_gap_eV": 3.59, "r2scan_rvv10_gap_without_spin_orbit_coupling_eV": 2.64, "spin_orbit_coupling_included": false, "bare_ionisation_energy_eV": 3.89, "bare_electron_affinity_eV": 0.3}, "fit": "6 cells of Na₂O(111) on 3 of Lu₂Si₂O₇(110), with [10-1] along [1-1-2], in 77.0 Å² and 240 atoms; the film is strained by +1.3% and −1.9% in the plane and +0.4% along its normal", "values": {"valence_offset_eV": 1.07, "conduction_offset_eV": -2.06, "work_of_separation_J_per_m2": 1.08, "shortest_distance_across_A": 2.16, "interface_dipole_eV": -3.31, "alignment": "straddling (type I), with the lower conduction edge in Na₂O and the higher valence edge in Na₂O"}, "standard_errors": {}, "definitions": {"valence_offset_eV": "The film's valence edge less the substrate's.", "conduction_offset_eV": "The film's conduction edge less the substrate's.", "work_of_separation_J_per_m2": "The energy to part the interface into two relaxed slabs, with the film still strained.", "shortest_distance_across_A": "The shortest distance between an atom of the substrate and one of the film.", "interface_dipole_eV": "How far joining raises the film's levels against the substrate's, from where a common vacuum level puts them."}, "search": ["the learned potential PET-MAD, with D3's dispersion, relaxed 32 placings, and has a work of separation of 1.18 J/m² for this one", "Lu₂Si₂O₇ ends, before relaxing and in one cell of its face, in O₂, Lu at 0.4 Å, Si at 0.9 Å, O at 1.6 Å", "Na₂O ends, before relaxing and in one cell of its face, in Na, O at 0.8 Å, Na at 1.6 Å"], "other_endings": [], "bonding": "shortest distance across 2.16 Å (O–Lu, the film's atom first); contacts within 1.17 times their covalent radii and 0.7 Å of both atoms' shortest: O–Lu 3.9 per nm² at 2.16–2.18 Å, Na–O 13.0 per nm² at 2.17–2.61 Å", "structure": {"cell_A": [[-5.404, 5.46, 0.0], [-8.694, -5.46, 0.0], [0.0, 0.0, 53.76]], "symbols": "O O Lu Si O O O Si Lu O O O O Lu Si O O O Si Lu O O O O Lu Si O O O Si Lu O O O O Lu Si O O O Si Lu O O O O Lu Si O O O Si Lu O O O O Lu Si O O O Si Lu O O O O Lu Si O O O Si Lu O O O O Lu Si O O O Si Lu O O O O Lu Si O O O Si Lu O O O O Lu Si O O O Si Lu O O O O Lu Si O O O Si Lu O O O O Lu Si O O O Si Lu O O Na O Na Na O Na Na O Na Na O Na Na O Na Na O Na Na O Na Na O Na Na O Na Na O Na Na O Na Na O Na Na O Na Na O Na Na O Na Na O Na Na O Na Na O Na Na O Na Na O Na Na O Na Na O Na Na O Na Na O Na Na O Na Na O Na Na O Na Na O Na Na O Na Na O Na Na O Na Na O Na Na O Na Na O Na Na O Na Na O Na", "substrate_atoms": 132, "positions_from_the_learned_potential_A": [[-6.64, 0.37, 7.6], [-9.79, 2.68, 7.34], [-2.89, -1.46, 8.0], [-5.93, 1.65, 8.26], [-7.05, 2.63, 9.02], [-4.98, 1.12, 9.51], [-3.58, -1.11, 9.95], [-9.16, 0.08, 10.64], [-7.54, 2.99, 11.11], [-1.0, -0.59, 11.43], [-8.25, 1.0, 11.64], [-6.12, 2.26, 12.72], [-3.28, -1.54, 12.74], [-6.81, 0.26, 13.15], [-5.19, 3.27, 13.6], [-6.12, 4.41, 14.32], [-9.16, 2.4, 14.76], [-7.51, 0.4, 15.2], [-8.43, 1.53, 15.93], [-6.81, 4.55, 16.38], [-4.94, 0.88, 16.79], [-7.51, 2.54, 16.81], [-5.41, 3.79, 17.96], [-2.57, -0.01, 17.98], [-6.11, 1.78, 18.4], [-3.78, -0.66, 18.84], [-9.41, 0.48, 19.57], [-3.05, -1.53, 20.01], [-6.8, 1.93, 20.45], [-7.73, 3.06, 21.17], [-5.4, 0.62, 21.62], [-8.94, 2.41, 22.03], [-6.8, 4.07, 22.05], [-4.01, -0.1, 23.17], [-6.55, 1.5, 23.27], [-5.36, 3.36, 23.6], [-7.75, 0.74, 24.04], [-8.62, 1.83, 24.87], [-2.77, -0.11, 25.36], [-5.74, 4.25, 25.5], [-1.61, -0.64, 26.32], [-9.27, 2.2, 26.96], [-7.46, 3.42, 27.04], [-5.77, 0.58, 26.97], [-1.94, 0.37, 7.6], [-5.09, 2.68, 7.34], [-12.29, -1.46, 8.0], [-9.93, -3.81, 8.26], [-11.05, -2.83, 9.02], [-8.97, -4.34, 9.51], [-12.98, -1.11, 9.95], [-4.46, 0.08, 10.64], [-11.54, -2.47, 11.11], [-10.4, -0.59, 11.43], [-3.55, 1.0, 11.64], [-10.11, -3.2, 12.72], [-3.98, 3.92, 12.74], [-2.11, 0.26, 13.15], [-9.19, -2.19, 13.6], [-10.11, -1.05, 14.32], [-4.46, 2.4, 14.76], [-2.81, 0.4, 15.2], [-3.73, 1.53, 15.93], [-10.81, -0.91, 16.38], [-8.94, -4.58, 16.79], [-2.81, 2.54, 16.81], [-9.41, -1.67, 17.96], [-11.97, -0.01, 17.98], [-10.1, -3.68, 18.4], [-13.18, -0.66, 18.84], [-4.71, 0.48, 19.57], [-12.45, -1.53, 20.01], [-2.1, 1.93, 20.45], [-3.03, 3.06, 21.17], [-0.7, 0.62, 21.62], [-4.24, 2.41, 22.03], [-10.8, -1.39, 22.05], [-13.26, -0.15, 23.01], [-1.86, 1.48, 23.42], [-9.4, -2.14, 23.73], [-3.21, 0.92, 24.17], [-4.13, 2.05, 24.86], [-11.39, -0.59, 24.8], [-9.71, -2.15, 25.96], [-10.87, -1.04, 26.31], [-5.24, 2.65, 26.95], [-12.05, -1.77, 27.11], [-1.14, 0.47, 27.4], [-11.34, 0.37, 7.6], [-9.09, -2.78, 7.34], [-7.59, -1.46, 8.0], [-10.63, 1.65, 8.26], [-6.35, -2.83, 9.02], [-9.68, 1.12, 9.51], [-8.28, -1.11, 9.95], [-13.86, 0.08, 10.64], [-6.84, -2.47, 11.11], [-5.7, -0.59, 11.43], [-7.55, -4.46, 11.64], [-5.41, -3.2, 12.72], [-7.98, -1.54, 12.74], [-11.51, 0.26, 13.15], [-4.49, -2.19, 13.6], [-5.41, -1.05, 14.32], [-8.46, -3.06, 14.76], [-12.21, 0.4, 15.2], [-7.73, -3.93, 15.93], [-6.11, -0.91, 16.38], [-9.64, 0.88, 16.79], [-6.8, -2.92, 16.81], [-4.71, -1.67, 17.96], [-7.27, -0.01, 17.98], [-10.81, 1.78, 18.4], [-8.48, -0.66, 18.84], [-8.7, -4.98, 19.57], [-7.75, -1.53, 20.01], [-6.1, -3.53, 20.45], [-7.03, -2.4, 21.17], [-10.1, 0.62, 21.62], [-8.23, -3.05, 22.03], [-6.1, -1.39, 22.05], [-8.69, -0.17, 23.07], [-11.19, 1.52, 23.28], [-4.64, -2.14, 23.7], [-12.28, 0.61, 24.06], [-7.68, -3.89, 25.07], [-7.11, -0.47, 24.95], [-5.09, -1.85, 25.89], [-6.29, -0.8, 26.32], [-8.26, -3.51, 27.06], [-7.24, -1.65, 27.29], [-10.26, 0.27, 27.06], [-6.61, -0.56, 46.42], [-6.08, -2.68, 45.59], [-8.24, -2.08, 44.78], [-6.1, -2.66, 43.2], [-8.26, -2.06, 42.42], [-6.63, -0.54, 41.63], [-8.27, -2.05, 40.05], [-6.63, -0.54, 39.26], [-6.09, -2.67, 38.46], [-6.63, -0.53, 36.89], [-6.1, -2.66, 36.09], [-8.26, -2.06, 35.3], [-6.12, -2.65, 33.76], [-8.28, -2.1, 32.96], [-6.67, -0.51, 32.28], [-8.33, -2.08, 30.62], [-6.7, -0.59, 30.12], [-6.12, -2.36, 29.02], [-10.41, -1.47, 46.42], [-9.88, -3.59, 45.59], [-3.35, 2.47, 44.78], [-9.89, -3.57, 43.2], [-3.36, 2.49, 42.42], [-10.43, -1.45, 41.63], [-3.37, 2.5, 40.05], [-10.43, -1.45, 39.26], [-9.89, -3.58, 38.46], [-10.43, -1.44, 36.89], [-9.9, -3.57, 36.09], [-3.37, 2.49, 35.3], [-9.91, -3.54, 33.72], [-3.43, 2.53, 32.93], [-10.48, -1.41, 32.12], [-3.46, 2.46, 30.65], [-10.44, -1.6, 29.87], [-2.41, 2.08, 28.39], [-5.51, 3.08, 46.42], [-4.98, 0.96, 45.59], [-7.15, 1.56, 44.78], [-5.0, 0.98, 43.2], [-7.16, 1.58, 42.42], [-5.53, 3.1, 41.63], [-7.17, 1.59, 40.05], [-5.54, 3.1, 39.26], [-5.0, 0.97, 38.46], [-5.54, 3.11, 36.89], [-5.0, 0.98, 36.09], [-7.16, 1.58, 35.3], [-5.01, 1.03, 33.71], [-7.2, 1.66, 32.87], [-5.63, 3.21, 32.05], [-7.32, 1.5, 30.34], [-5.37, 2.88, 29.13], [-5.09, 0.57, 29.08], [-9.31, 2.17, 46.42], [-8.78, 0.05, 45.59], [-10.95, 0.65, 44.78], [-8.8, 0.07, 43.2], [-10.96, 0.67, 42.42], [-9.33, 2.19, 41.63], [-10.97, 0.68, 40.05], [-9.33, 2.19, 39.26], [-8.8, 0.06, 38.46], [-9.34, 2.2, 36.89], [-8.8, 0.07, 36.09], [-10.96, 0.67, 35.3], [-8.83, 0.03, 33.74], [-10.95, 0.7, 32.89], [-9.35, 2.17, 32.32], [-10.74, 0.68, 30.04], [-9.32, 2.31, 29.15], [-8.68, -0.55, 28.6], [-7.7, -4.2, 46.42], [-12.58, -0.86, 45.59], [-0.65, -0.26, 44.78], [-12.6, -0.84, 43.2], [-0.66, -0.24, 42.42], [-7.73, -4.18, 41.63], [-0.67, -0.23, 40.05], [-7.73, -4.18, 39.26], [-12.6, -0.85, 38.46], [-7.73, -4.17, 36.89], [-12.6, -0.84, 36.09], [-0.66, -0.24, 35.3], [-12.62, -0.85, 33.74], [-0.63, -0.18, 32.87], [-7.64, -4.22, 32.18], [-0.81, 0.58, 29.99], [-7.61, -4.01, 29.13], [-12.53, -0.8, 28.97], [-2.81, 0.35, 46.42], [-7.68, 3.69, 45.59], [-4.44, -1.17, 44.78], [-7.7, 3.71, 43.2], [-4.46, -1.15, 42.42], [-2.83, 0.37, 41.63], [-4.47, -1.14, 40.05], [-2.83, 0.37, 39.26], [-7.7, 3.7, 38.46], [-2.84, 0.38, 36.89], [-7.7, 3.71, 36.09], [-4.46, -1.15, 35.3], [-7.69, 3.74, 33.76], [-4.46, -1.17, 33.0], [-2.79, 0.36, 32.2], [-4.5, -1.17, 30.74], [-3.02, 0.37, 29.97], [-7.58, 3.95, 29.12]], "relaxed_positions_A": [[-6.64, 0.37, 7.6], [-9.79, 2.68, 7.34], [-2.89, -1.46, 8.0], [-5.93, 1.65, 8.26], [-7.05, 2.63, 9.02], [-4.98, 1.12, 9.51], [-3.58, -1.11, 9.95], [-9.16, 0.08, 10.64], [-7.54, 2.99, 11.11], [-1.0, -0.59, 11.43], [-8.25, 1.0, 11.64], [-6.12, 2.26, 12.72], [-3.28, -1.54, 12.74], [-6.81, 0.26, 13.15], [-5.19, 3.27, 13.6], [-6.12, 4.41, 14.32], [-9.16, 2.4, 14.76], [-7.51, 0.4, 15.2], [-8.43, 1.53, 15.93], [-6.81, 4.55, 16.38], [-4.94, 0.88, 16.79], [-7.51, 2.54, 16.81], [-5.41, 3.79, 17.96], [-2.57, -0.01, 17.98], [-6.11, 1.78, 18.4], [-3.78, -0.66, 18.84], [-9.41, 0.48, 19.57], [-3.05, -1.53, 20.01], [-6.8, 1.93, 20.45], [-7.73, 3.06, 21.17], [-5.4, 0.62, 21.62], [-8.94, 2.41, 22.03], [-6.8, 4.07, 22.05], [-4.03, -0.11, 23.15], [-6.54, 1.5, 23.25], [-5.36, 3.36, 23.56], [-7.76, 0.73, 23.99], [-8.62, 1.82, 24.82], [-2.78, -0.11, 25.33], [-5.73, 4.26, 25.45], [-1.6, -0.64, 26.28], [-9.23, 2.2, 26.88], [-7.44, 3.41, 26.99], [-5.78, 0.55, 26.91], [-1.94, 0.37, 7.6], [-5.09, 2.68, 7.34], [-12.29, -1.46, 8.0], [-9.93, -3.81, 8.26], [-11.05, -2.83, 9.02], [-8.97, -4.34, 9.51], [-12.98, -1.11, 9.95], [-4.46, 0.08, 10.64], [-11.54, -2.47, 11.11], [-10.4, -0.59, 11.43], [-3.55, 1.0, 11.64], [-10.11, -3.2, 12.72], [-3.98, 3.92, 12.74], [-2.11, 0.26, 13.15], [-9.19, -2.19, 13.6], [-10.11, -1.05, 14.32], [-4.46, 2.4, 14.76], [-2.81, 0.4, 15.2], [-3.73, 1.53, 15.93], [-10.81, -0.91, 16.38], [-8.94, -4.58, 16.79], [-2.81, 2.54, 16.81], [-9.41, -1.67, 17.96], [-11.97, -0.01, 17.98], [-10.1, -3.68, 18.4], [-13.18, -0.66, 18.84], [-4.71, 0.48, 19.57], [-12.45, -1.53, 20.01], [-2.1, 1.93, 20.45], [-3.03, 3.06, 21.17], [-0.7, 0.62, 21.62], [-4.24, 2.41, 22.03], [-10.8, -1.39, 22.05], [-13.27, -0.16, 22.99], [-1.87, 1.49, 23.39], [-9.41, -2.14, 23.69], [-3.22, 0.92, 24.14], [-4.15, 2.05, 24.83], [-11.38, -0.58, 24.77], [-9.74, -2.17, 25.92], [-10.87, -1.03, 26.28], [-5.25, 2.61, 26.85], [-12.09, -1.71, 27.09], [-1.17, 0.47, 27.38], [-11.34, 0.37, 7.6], [-9.09, -2.78, 7.34], [-7.59, -1.46, 8.0], [-10.63, 1.65, 8.26], [-6.35, -2.83, 9.02], [-9.68, 1.12, 9.51], [-8.28, -1.11, 9.95], [-13.86, 0.08, 10.64], [-6.84, -2.47, 11.11], [-5.7, -0.59, 11.43], [-7.55, -4.46, 11.64], [-5.41, -3.2, 12.72], [-7.98, -1.54, 12.74], [-11.51, 0.26, 13.15], [-4.49, -2.19, 13.6], [-5.41, -1.05, 14.32], [-8.46, -3.06, 14.76], [-12.21, 0.4, 15.2], [-7.73, -3.93, 15.93], [-6.11, -0.91, 16.38], [-9.64, 0.88, 16.79], [-6.8, -2.92, 16.81], [-4.71, -1.67, 17.96], [-7.27, -0.01, 17.98], [-10.81, 1.78, 18.4], [-8.48, -0.66, 18.84], [-8.7, -4.98, 19.57], [-7.75, -1.53, 20.01], [-6.1, -3.53, 20.45], [-7.03, -2.4, 21.17], [-10.1, 0.62, 21.62], [-8.23, -3.05, 22.03], [-6.1, -1.39, 22.05], [-8.7, -0.18, 23.03], [-11.18, 1.52, 23.25], [-4.65, -2.14, 23.65], [-12.28, 0.61, 24.03], [-7.69, -3.89, 25.04], [-7.13, -0.5, 24.9], [-5.06, -1.85, 25.82], [-6.28, -0.83, 26.26], [-8.29, -3.51, 26.99], [-7.2, -1.7, 27.25], [-10.21, 0.25, 27.05], [-6.63, -0.59, 46.61], [-6.1, -2.71, 45.78], [-8.26, -2.1, 44.97], [-6.12, -2.69, 43.39], [-8.28, -2.09, 42.61], [-6.65, -0.57, 41.82], [-8.29, -2.08, 40.24], [-6.65, -0.57, 39.45], [-6.11, -2.69, 38.65], [-6.65, -0.56, 37.08], [-6.12, -2.69, 36.28], [-8.28, -2.09, 35.49], [-6.13, -2.66, 33.91], [-8.28, -2.11, 33.08], [-6.69, -0.48, 32.35], [-8.3, -2.04, 30.74], [-6.67, -0.6, 30.16], [-6.1, -2.39, 29.03], [-10.43, -1.5, 46.61], [-9.9, -3.62, 45.78], [-3.37, 2.45, 44.97], [-9.91, -3.6, 43.39], [-3.38, 2.46, 42.61], [-10.45, -1.48, 41.82], [-3.39, 2.47, 40.24], [-10.45, -1.48, 39.45], [-9.91, -3.6, 38.65], [-10.45, -1.47, 37.08], [-9.92, -3.6, 36.28], [-3.39, 2.46, 35.49], [-9.93, -3.53, 33.85], [-3.45, 2.5, 33.05], [-10.54, -1.36, 32.14], [-3.53, 2.42, 30.71], [-10.4, -1.76, 29.87], [-2.55, 2.08, 28.32], [-5.53, 3.05, 46.61], [-5.0, 0.93, 45.78], [-7.17, 1.54, 44.97], [-5.02, 0.95, 43.39], [-7.18, 1.55, 42.61], [-5.55, 3.07, 41.82], [-7.19, 1.56, 40.24], [-5.55, 3.07, 39.45], [-5.02, 0.95, 38.65], [-5.56, 3.08, 37.08], [-5.02, 0.95, 36.28], [-7.18, 1.55, 35.49], [-5.01, 0.97, 33.85], [-7.23, 1.63, 33.07], [-5.67, 3.18, 32.31], [-7.24, 1.54, 30.17], [-5.35, 2.74, 29.0], [-5.03, 0.46, 29.01], [-9.33, 2.14, 46.61], [-8.8, 0.02, 45.78], [-10.96, 0.63, 44.97], [-8.82, 0.04, 43.39], [-10.98, 0.64, 42.61], [-9.35, 2.16, 41.82], [-10.99, 0.65, 40.24], [-9.35, 2.16, 39.45], [-8.82, 0.04, 38.65], [-9.36, 2.17, 37.08], [-8.82, 0.04, 36.28], [-10.98, 0.64, 35.49], [-8.85, -0.0, 33.92], [-10.98, 0.65, 33.17], [-9.39, 2.05, 32.36], [-10.76, 0.51, 29.36], [-9.29, 2.29, 29.03], [-8.53, -0.57, 28.59], [-7.72, -4.23, 46.61], [-12.6, -0.89, 45.78], [-0.67, -0.28, 44.97], [-12.62, -0.87, 43.39], [-0.68, -0.27, 42.61], [-7.75, -4.21, 41.82], [-0.69, -0.26, 40.24], [-7.75, -4.21, 39.45], [-12.61, -0.87, 38.65], [-7.75, -4.2, 37.08], [-12.62, -0.87, 36.28], [-0.68, -0.27, 35.49], [-12.61, -0.88, 33.94], [-0.64, -0.21, 33.13], [-7.65, -4.29, 32.37], [-0.9, 1.0, 29.92], [-7.59, -4.05, 28.98], [-12.82, -0.85, 28.96], [-2.83, 0.32, 46.61], [-7.7, 3.66, 45.78], [-4.46, -1.19, 44.97], [-7.72, 3.68, 43.39], [-4.48, -1.18, 42.61], [-2.85, 0.34, 41.82], [-4.49, -1.17, 40.24], [-2.85, 0.34, 39.45], [-7.72, 3.68, 38.65], [-2.86, 0.35, 37.08], [-7.72, 3.68, 36.28], [-4.48, -1.18, 35.49], [-7.76, 3.71, 33.93], [-4.47, -1.21, 33.13], [-2.74, 0.33, 32.29], [-4.49, -1.16, 30.85], [-3.01, 0.34, 30.04], [-7.53, 4.02, 29.07]], "largest_force_eV_per_A": 0.076}, "notes_on_the_results": {"warnings": ["The joined cell has rearranged, moving an atom of Na in Na₂O by 1.6 Å, and another search could end elsewhere."]}, "run_times": ["structure search with the learned potential PET-MAD and D3 (240 atoms): 764 s on 16 vCPUs (Intel Xeon).", "r²SCAN+rVV10 potentials and edges of a bulk crystal in our DFT code (11 atoms): 4 s on 16 vCPUs (AMD EPYC).", "HSE06 band edges of a bulk crystal in our DFT code (11 atoms): 17 s on 16 vCPUs (AMD EPYC).", "r²SCAN+rVV10 potentials and edges of a bulk crystal in our DFT code (3 atoms): 9 s on 16 vCPUs (AMD EPYC).", "HSE06 band edges of a bulk crystal in our DFT code (3 atoms): 6 s on 16 vCPUs (Intel Xeon).", "r²SCAN+rVV10 relaxation of a slab in our DFT code, 3 runs (132 to 240 atoms): 625 to 3,698 s each on 16 vCPUs (Intel Xeon).", "r²SCAN+rVV10 single point of a slab in our DFT code, 2 runs (132 to 240 atoms): 163 to 1,447 s each on 16 vCPUs (Intel Xeon).", "r²SCAN+rVV10 relaxation of a slab in our DFT code (108 atoms): 60 s on 16 vCPUs (Intel Xeon).", "r²SCAN+rVV10 single point of a slab in our DFT code (108 atoms): 53 s on 16 vCPUs (Intel Xeon)."]}